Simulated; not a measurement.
{"formula": "Fr2RbH3", "space_group": "I4/mmm", "property": "band gap", "method": {"name": "HSE06, without phonons or spin–orbit coupling, but for the values that name the coupling", "program": "dft", "known_error": "In our tests on 150 semiconductors to which it gave 1 to 4 eV, HSE06 missed the measured gap by 0.3 eV on average, and was up to about 1 eV too narrow in ionic ones."}, "notes": ["The change that spin–orbit coupling makes to the gap is from HSE06 made self-consistent with it.", "Coordinates of k are in the reciprocal axes of the conventional cell.", "The remaining notes are on the crystal's structure and ground state.", "Nearly all the compounds of Fr from which the hull is built are copies of like elements' compounds, so a missing competing phase is likelier than usual."], "structure": {"cell": {"a": 4.435, "c": 18.738}, "sites": [["Fr", "4e", 0, 0, 0.332], ["Rb", "2a", 0, 0, 0], ["H", "2b", 0, 0, 0.5], ["H", "4e", 0, 0, 0.1573]], "relaxed_in": "r²SCAN+rVV10", "starting_structure": "a guess, made by putting other elements into another crystal's structure, with its cell estimated from like compounds, by learned potentials and a fit to DFT's volumes"}, "values": {"band_gap_eV": 3.02, "gap_type": "direct", "valence_top_at": "zone-boundary point k = (0.5, 0, 0.5)", "conduction_bottom_at": "zone-boundary point k = (0.5, 0, 0.5)", "least_direct_gap_eV": 3.02, "band_gap_with_spin_orbit_eV": 2.98, "least_direct_gap_with_spin_orbit_eV": 2.98}, "ground_state": {"method": "r²SCAN+rVV10", "program": "dft", "energy_above_hull_meV_per_atom": 11, "band_gap_eV": 2.42, "band_gap_with_spin_orbit_eV": 2.4, "magnetic_order": "none"}, "run_times": {"this_property": ["HSE06 single point with band energies, 2 runs (6 atoms, bands at 1 k-point): 7 s (25 k-points) and 11 s (75 k-points) on 16 vCPUs (Intel Xeon).", "HSE06+SOC single point with band energies (6 atoms, 25 k-points, bands at 1 k-point): 74 s on 32 vCPUs (Intel Xeon).", "Together these used 44 vCPU-minutes."]}}